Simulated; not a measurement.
{"subject": "Segregation of Zr to the Σ5 (310)[001] symmetric tilt boundary of Rh (fcc)", "series": ["Guests at the Σ5 (310)[001] symmetric tilt boundary of Rh (fcc), in which the guest changes", "Zr at the grain boundaries of Rh (fcc), in which the boundary changes", "Zr at the Σ5 (310)[001] symmetric tilt boundary of fcc metals, in which the host changes"], "method": "Plane-wave PAW r²SCAN in our DFT code, at a cutoff of 450 eV, with no spin–orbit coupling, zero-point energy or entropy. The periodic cell has 152 sites and one guest for every 0.91 nm² of the boundary, 9.7 Å from its images. Its size is fixed, and its second boundary, whose atoms are held, is 11.8 Å away. The learned potential PET-MAD proposed forms at the boundary from 21 starts. r²SCAN relaxed 6 of those forms, mostly the likeliest to be lowest. The perfect crystal, in a cell of 108 sites, was searched likewise. The starts had the guest both on sites and in holes, and an atom that it replaces goes to the perfect crystal. A guest beside a vacancy wasn't tried, and a large one may lie lower there. Relaxations ran to 0.015 eV/Å, looser than the program's default, on 4 k-points with a Gaussian smearing of 0.25 eV. Each energy is a single point on 28 k-points, at a smearing of 0.15 eV, with a search for lower electronic states, extrapolated to no smearing. In those the program solves a few k-points and interpolates to the rest, which isn't its default, and the search's trials take a coarser mesh. The other cells' meshes are about as dense. The other methods are such single points on r²SCAN's lowest structures, scaled to their own volume of Rh: PBEsol (360 eV, lengths × 0.9943) and RPBE (360 eV, lengths × 1.0142). Neighbours are an element's atoms up to 1.25 times as far as its nearest. A segregation energy is a form's energy less that of the guest's lowest form in the perfect crystal, so a negative one means that the boundary binds it. Whether the guest would dissolve or precipitate isn't tested.", "known_errors": "In our tests on 14 cases in metals, twice the area moved the lowest segregation energy by 0.04 eV on average (6% of the mean size, and at most 0.20 eV), and the change in the work of separation by 0.05 eV on average (5% of the mean size, and at most 0.39 eV). Harder searches on other potentials found a form over 0.05 eV lower, in the bulk or at the boundary, in none of 40 random cases, and on the faces in 1 of 40.", "lab_check": "This sort missed its lab check, of segregation energies in metals. Differences between guests' enthalpies in one metal were off by 0.43 eV, or 139% of their measured size. The median of three of our higher-energy boundaries stood for a polycrystal. Ours is the lowest site's energy at 0 K, while a measurement is made hot, and averages over many sites.", "clean_boundary": {"method": "r²SCAN", "crystal": "fcc", "sigma": 5, "disorientation_deg": 36.87, "energy_J_m2": 1.458, "excess_volume_A": 0.35, "work_of_separation_J_m2": 4.14, "roomiest_hole_radius_A": 2.08, "roomiest_hole_radius_in_the_bulk_A": 1.9, "repeat_in_coincidence_cells": 1, "found_by": "A search of 3,467 trials on interatomic potentials, ranked by the learned PET-MAD, varied the grains' slide, the boundary's number of atoms and its repeat, at the crystal's composition. r²SCAN relaxed the lowest candidates, and this is the lowest of those that ended soundly, or the simplest that ties with it."}, "in_the_perfect_crystal": [{"form": "in place of Rh", "r²SCAN": {"site_without_the_guest": {"neighbours": "12 Rh at a mean 2.69 Å", "Voronoi_volume_A3": 13.7}, "guest_to_neighbours_A": {"Rh": [2.72, 2.72, 2.72, 2.72, 2.72, 2.72, 2.72, 2.72, 2.72, 2.72, 2.72, 2.72]}, "guest_Voronoi_volume_A3": 14.2, "largest_move_of_the_host_A": 0.04, "guest_Bader_charge_e": 1.73}}], "at_the_boundary": [{"form": "in place of Rh, 1.0 Å from the plane (the roomiest site)", "such_places_per_nm2": 8.76, "r²SCAN": {"site_without_the_guest": {"neighbours": "11 Rh at a mean 2.78 Å", "Voronoi_volume_A3": 16.0}, "guest_off_that_site_A": 0.37, "guest_to_neighbours_A": {"Rh": [2.73, 2.73, 2.73, 2.74, 2.85, 2.93, 2.93, 2.93, 2.93, 3.03, 3.07, 3.2, 3.21, 3.24]}, "guest_Voronoi_volume_A3": 17.1, "largest_move_of_the_host_A": 0.17, "guest_Bader_charge_e": 1.81, "segregation_energy_eV": -0.88}}, {"form": "in place of Rh, 2.3 Å from the plane", "such_places_per_nm2": 8.76, "r²SCAN": {"site_without_the_guest": {"neighbours": "11 Rh at a mean 2.67 Å", "Voronoi_volume_A3": 14.2}, "guest_to_neighbours_A": {"Rh": [2.6, 2.6, 2.68, 2.68, 2.75, 2.75, 2.76, 2.78, 2.85, 2.85, 2.87, 3.12]}, "guest_Voronoi_volume_A3": 15.1, "largest_move_of_the_host_A": 0.13, "guest_Bader_charge_e": 1.74, "segregation_energy_eV": -0.32}}, {"form": "in place of Rh, 3.5 Å from the plane (the tightest site)", "such_places_per_nm2": 8.76, "r²SCAN": {"site_without_the_guest": {"neighbours": "12 Rh at a mean 2.68 Å", "Voronoi_volume_A3": 13.7}, "guest_to_neighbours_A": {"Rh": [2.66, 2.66, 2.7, 2.7, 2.71, 2.74, 2.75, 2.75, 2.77, 2.77, 2.77, 2.81]}, "guest_Voronoi_volume_A3": 14.4, "largest_move_of_the_host_A": 0.11, "guest_Bader_charge_e": 1.74, "segregation_energy_eV": -0.25}}, {"form": "in place of Rh, 1.8 Å from the plane", "such_places_per_nm2": 8.76, "r²SCAN": {"site_without_the_guest": {"neighbours": "10 Rh at a mean 2.64 Å", "Voronoi_volume_A3": 14.3}, "guest_to_neighbours_A": {"Rh": [2.46, 2.64, 2.7, 2.7, 2.74, 2.74, 2.76, 2.78, 2.79, 2.79]}, "guest_Voronoi_volume_A3": 15.4, "largest_move_of_the_host_A": 0.19, "guest_Bader_charge_e": 1.71, "segregation_energy_eV": -0.05}}, {"form": "in place of Rh, 2.9 Å from the plane", "such_places_per_nm2": 8.76, "r²SCAN": {"site_without_the_guest": {"neighbours": "12 Rh at a mean 2.69 Å", "Voronoi_volume_A3": 13.8}, "guest_to_neighbours_A": {"Rh": [2.66, 2.68, 2.72, 2.72, 2.72, 2.72, 2.75, 2.76, 2.76, 2.77, 2.78, 2.78]}, "guest_Voronoi_volume_A3": 14.5, "largest_move_of_the_host_A": 0.13, "guest_Bader_charge_e": 1.72, "segregation_energy_eV": -0.02}}, {"form": "in place of Rh, 0.6 Å from the plane", "such_places_per_nm2": 8.76, "r²SCAN": {"site_without_the_guest": {"neighbours": "9 Rh at a mean 2.63 Å", "Voronoi_volume_A3": 14.4}, "guest_to_neighbours_A": {"Rh": [2.46, 2.67, 2.67, 2.71, 2.73, 2.76, 2.76, 2.78, 2.78, 3.07]}, "guest_Voronoi_volume_A3": 15.5, "largest_move_of_the_host_A": 0.14, "guest_Bader_charge_e": 1.67, "segregation_energy_eV": 0.1}}], "lowest_form": {"segregation_energy_eV": {"r²SCAN": -0.88, "PBEsol": -1.01, "RPBE": -0.81}, "agreement": "The methods agree on the sign. In r²SCAN, PBEsol and RPBE the boundary binds the guest. They span 0.20 eV, or 20% of the largest.", "second_code": "On the same structures and the relaxations' k-points, VASP's r²SCAN differs from our DFT code's by -0.006 eV, or 0.7% of the value."}, "cohesion": {"method": "The cell is parted at the weakest cut that was found for the clean boundary (others may be as weak) by 13 Å of vacuum, with a dipole correction, and relaxed. The change in the work of separation is the guest's energy on the faces less that in its lowest form at the boundary (Rice and Wang's measure), so a positive one strengthens it and a negative one embrittles it. This is ideal brittle parting, with no plasticity, and it matters only as far as the guest gathers there. r²SCAN relaxed 3 of the potential's forms on the faces.", "lab_check": "This sort passed its lab check, of the sign of a guest's effect on cohesion in metals. Most of those measurements are loose, and the size of the change is unchecked.", "with_the_guest_in_its_lowest_form_on_or_just_under_either_face": {"form": "in place of Rh, 0.8 Å beneath the outermost plane of a face, though open to the vacuum", "r²SCAN": {"site_without_the_guest": {"neighbours": "9 Rh at a mean 2.67 Å"}, "guest_off_that_site_A": 0.32, "guest_to_neighbours_A": {"Rh": [2.69, 2.71, 2.71, 2.72, 2.72, 2.86, 2.87, 2.87, 2.91]}, "largest_move_of_the_host_A": 0.21, "guest_Bader_charge_e": 1.69, "change_in_work_function_eV": -0.09, "segregation_energy_eV": -0.48}, "change_in_work_of_separation_eV_per_guest": {"r²SCAN": 0.4, "PBEsol": 0.43, "RPBE": 0.48}, "at_this_coverage": {"r²SCAN": {"J_m2": 0.07, "percent_of_the_clean_work": 1.7}}, "agreement": "The methods agree on the sign. In r²SCAN, PBEsol and RPBE it raises the work of separation of the boundary. They span 0.08 eV, or 17% of the largest."}, "with_the_guest_left_where_that_cut_finds_it": {"form": "in place of Rh, 0.3 Å beneath the outermost plane of a face", "r²SCAN": {"site_without_the_guest": {"neighbours": "8 Rh at a mean 2.65 Å"}, "guest_to_neighbours_A": {"Rh": [2.67, 2.67, 2.72, 2.72, 2.79, 2.79, 2.79, 2.85]}, "largest_move_of_the_host_A": 0.06, "guest_Bader_charge_e": 1.64, "change_in_work_function_eV": -0.23, "segregation_energy_eV": -0.39}, "change_in_work_of_separation_eV_per_guest": {"r²SCAN": 0.5, "PBEsol": 0.48, "RPBE": 0.59}, "at_this_coverage": {"r²SCAN": {"J_m2": 0.09, "percent_of_the_clean_work": 2.1}}, "agreement": "The methods agree on the sign. In r²SCAN, PBEsol and RPBE it raises the work of this parting, which isn't the easiest. They span 0.11 eV, or 19% of the largest."}}, "structure": {"about": "The lowest form at the boundary, relaxed in r²SCAN, in Å, from the guest outwards. The boundary is normal to z.", "cell": [[7.601, 6.009, 0.0], [-7.601, 6.009, 0.0], [0.0, 0.0, 23.541]], "atoms": "Zr 0.00 0.00 0.00; Rh -1.97 -1.89 0.07; Rh 1.97 -1.89 0.07; Rh 1.98 1.40 1.27; Rh -1.98 1.40 1.27; Rh 0.00 -2.34 -1.62; Rh 1.89 -0.52 -2.17; Rh -1.89 -0.52 -2.18; Rh 1.93 1.90 -1.13; Rh -1.93 1.90 -1.13; Rh 0.00 0.83 2.91; Rh 0.00 1.30 -2.79; Rh 1.89 -0.97 2.40; Rh -1.90 -0.97 2.40; Rh 0.00 -2.78 1.66; Rh 0.00 3.23 1.68; Rh -3.78 0.10 -0.31; Rh 3.78 0.10 -0.31; Rh 0.00 3.68 -1.60; Rh 0.00 -1.09 -4.01; Rh 0.00 -1.57 4.14; Rh 1.92 4.21 0.08; Rh -1.92 4.21 0.08; Rh -1.90 -4.15 -1.15; Rh 1.90 -4.15 -1.15; Rh 3.80 -2.29 -1.66; Rh -3.80 -2.29 -1.66; Rh -1.90 2.62 3.56; Rh 1.90 2.62 3.56; Rh 1.89 -2.90 -3.46; Rh -1.89 -2.90 -3.46; Rh 3.82 0.82 2.96; Rh -3.82 0.82 2.96; Rh -3.79 1.30 -2.83; Rh 3.80 1.30 -2.83; Rh 3.78 -2.75 1.75; Rh -3.78 -2.75 1.74; Rh -1.89 3.10 -3.46; Rh 1.89 3.11 -3.47; Rh 1.89 0.70 -4.60; Rh -1.89 0.69 -4.60; Rh -1.89 0.22 4.77; Rh 1.89 0.22 4.77; Rh -1.89 -3.39 3.53; Rh 1.89 -3.39 3.53; Rh 0.00 -4.75 -2.84; Rh -3.81 -1.10 -4.05; Rh 3.81 -1.10 -4.05; Rh 0.00 2.01 5.38; Rh 0.00 2.52 -5.24; Rh -3.80 -1.58 4.16; Rh 3.80 -1.58 4.16; Rh 0.00 -5.91 -0.30; Rh 0.00 -5.20 2.93; Rh -5.70 1.33 1.24; Rh 5.70 1.33 1.24; Rh 0.00 4.42 4.15; Rh 5.70 -0.53 -2.20; Rh -5.70 -0.53 -2.20; Rh 5.70 -0.99 2.43; Rh -5.70 -0.99 2.43; Rh 0.00 -3.50 -5.23; Rh 0.00 4.91 -4.03; Rh -1.90 -1.68 -5.85; Rh 1.90 -1.68 -5.85; Rh 0.00 0.11 -6.42; Rh 0.00 -0.41 6.55; Rh -1.90 -2.21 5.93; Rh 1.90 -2.21 5.93; Rh 0.00 -4.00 5.35; Rh -3.80 2.01 5.36; Rh 3.80 2.01 5.36; Rh -3.80 2.51 -5.23; Rh 3.80 2.51 -5.23; Rh -1.90 3.80 5.95; Rh 1.90 3.80 5.95; Rh -5.70 0.70 -4.62; Rh 5.70 0.70 -4.61; Rh -5.70 0.21 4.78; Rh 5.71 0.22 4.78; Rh -3.79 0.12 -6.43; Rh 3.80 0.12 -6.43; Rh -1.90 1.91 -7.00; Rh 1.90 1.91 -7.00; Rh -1.90 4.33 -5.85; Rh 1.91 4.33 -5.85; Rh -1.90 1.39 7.18; Rh 1.90 1.39 7.18; Rh -3.80 -0.41 6.56; Rh 3.80 -0.41 6.56; Rh 0.00 -2.29 -7.62; Rh 0.00 -2.83 7.75; Rh -1.90 -4.09 -7.00; Rh 1.91 -4.09 -7.00; Rh 0.00 3.18 7.76; Rh -1.89 -0.46 -8.26; Rh 0.00 3.73 -7.62; Rh 1.90 -0.46 -8.26; Rh -1.90 -1.04 8.33; Rh 1.90 -1.04 8.33; Rh 0.00 5.60 6.56; Rh 0.00 -5.89 -6.43; Rh -3.80 -2.28 -7.63; Rh 3.80 -2.28 -7.63; Rh 0.00 1.34 -8.84; Rh 0.00 0.76 8.96; Rh -3.80 -2.83 7.76; Rh 3.80 -2.83 7.76; Rh -5.70 1.39 7.18; Rh 5.70 1.39 7.18; Rh -3.80 1.34 -8.85; Rh 3.80 1.34 -8.85; Rh -3.80 0.76 8.96; Rh 3.80 0.76 8.96; Rh -1.90 -2.86 -9.34; Rh 1.90 -2.86 -9.34; Rh 0.00 -4.67 -8.84; Rh -1.90 3.15 -9.34; Rh 1.90 3.15 -9.34; Rh -5.70 -0.46 -8.26; Rh 5.70 -0.46 -8.26; Rh -1.90 2.57 9.59; Rh 1.90 2.57 9.59; Rh 5.70 -1.04 8.33; Rh -5.70 -1.04 8.33; Rh 0.00 -1.07 -10.11; Rh 0.00 -1.65 10.17; Rh -1.90 -3.44 9.59; Rh 1.90 -3.44 9.59; Rh 0.00 -5.25 8.96; Rh -1.90 0.84 -10.52; Rh 1.90 0.84 -10.52; Rh -1.90 0.15 10.67; Rh 1.90 0.15 10.67; Rh -3.80 -1.07 -10.11; Rh 3.80 -1.07 -10.11; Rh -3.80 -1.64 10.17; Rh 3.80 -1.64 10.17; Rh 0.00 4.36 10.17; Rh 0.00 4.94 -10.11; Rh 0.00 1.94 11.45; Rh -5.70 0.84 -10.52; Rh 5.70 0.84 -10.52; Rh -1.90 -2.17 -11.69; Rh 1.90 -2.17 -11.69; Rh -5.70 0.15 10.67; Rh 5.70 0.15 10.67; Rh 0.00 -4.07 11.45; Rh -3.80 1.94 11.45; Rh 3.80 1.94 11.45; Rh -1.90 3.84 -11.69; Rh 1.90 3.84 -11.69"}, "run_times": ["relaxations with the learned potential PET-MAD, which propose the guest's sites, 3 runs (108 to 152 atoms): 138 to 436 s each on 16 vCPUs (AMD EPYC, Intel Xeon).", "r²SCAN relaxation in our DFT code, 11 runs (108 to 152 atoms): 100 to 723 s each on 8 vCPUs (AMD EPYC, Intel Xeon).", "r²SCAN single point, with a search for lower electronic states, in our DFT code, 2 runs (108 to 152 atoms): 33 to 50 s each on one H200.", "r²SCAN single point, with a search for lower electronic states, in our DFT code, 11 runs (108 to 152 atoms): 517 to 7,960 s each on 16 vCPUs (AMD EPYC, Intel Xeon, Intel Xeon 6975P-C, Intel Xeon Platinum 8488C).", "PBEsol stresses of the perfect crystal, for its lattice, in our DFT code (1 atoms): 6 s on 16 vCPUs (AMD EPYC).", "PBEsol single point, with a search for lower electronic states, in our DFT code, 2 runs (108 atoms): 144 to 209 s each on 8 vCPUs (AMD EPYC).", "RPBE stresses of the perfect crystal, for its lattice, in our DFT code (1 atoms): 5 s on 16 vCPUs (AMD EPYC).", "RPBE single point, with a search for lower electronic states, in our DFT code, 2 runs (108 atoms): 247 to 941 s each on 8 vCPUs (AMD EPYC, Intel Xeon).", "PBEsol single point, with a search for lower electronic states, in our DFT code, 2 runs (152 atoms): 404 to 807 s each on 16 vCPUs (AMD EPYC, Intel Xeon).", "RPBE single point, with a search for lower electronic states, in our DFT code, 2 runs (152 atoms): 365 to 1,193 s each on 16 vCPUs (AMD EPYC, Intel Xeon Platinum 8488C).", "r²SCAN relaxation in our DFT code, 5 runs (152 atoms): 291 to 523 s each on 16 vCPUs (AMD EPYC, Intel Xeon).", "PBEsol single point, with a search for lower electronic states, in our DFT code, 2 runs (152 atoms): 34 to 49 s each on one H100.", "PBEsol single point, with a search for lower electronic states, in our DFT code (152 atoms): 39 s on one H200.", "RPBE single point, with a search for lower electronic states, in our DFT code, 2 runs (152 atoms): 38 to 39 s each on one H100.", "RPBE single point, with a search for lower electronic states, in our DFT code (152 atoms): 33 s on one H200."]}